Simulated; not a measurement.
{"series": "Adsorption of AlCl3 on rutile TiO₂(110)", "what_changes": "how the surface is ended", "about": "These values are gathered from the members' own records, and the series may have further members that aren't given here. A pair of members is compared in the methods that have both. The methods disagree on it if two put it in opposite orders, each by more than any stated margin, and it's otherwise too close to tell if one is within that margin. Signs are counted likewise. A percentage is null where the mean size is within the margin. Agreement between methods doesn't show that they're right.", "quantities": [{"quantity": "adsorption energy, in eV", "methods_and_checks": ["Plane-wave PAW DFT, with one adsorbate in a periodic slab's cell. A learned potential proposed the poses, r²SCAN+rVV10 relaxed the best, and the other functionals took its lowest structure, which they relaxed again on metals and left as it was elsewhere, so another form may be lower in them. Each value is for the lowest structure found in which the adsorbate stays whole, counted from the clean slab and the free adsorbate, and is negative for binding. A member that reacted in every start, or in effect in its lowest structure, is missing. Reactions weren't searched for and no barrier was calculated, so a member with no remark on a lower product may be only metastable too. Members can also differ in their cell, as each one's coverage shows, and unlike surfaces in their slab's thickness and in how fully they're ended."], "members": [{"member": "bare rutile TiO₂(110)", "note": "0.9 per nm²; Cl bonded to the surface's Ti at 2.42 Å; counted from the monomer, though its vapour can be largely dimers; its class is unchecked against measurements", "r²SCAN+rVV10": -2.61, "rev-vdW-DF2": -2.24, "RPBE-D3": -2.0, "HSE06-D3": -2.83, "ωB97M-V": -2.62}, {"member": "chlorinated rutile TiO₂(110), with 2.6 terminal Cl and 2.6 bridging Cl per nm²", "note": "0.9 per nm²; Cl bonded to the surface's Ti at 2.57 Å; counted from the monomer, though its vapour can be largely dimers; its class is unchecked against measurements", "r²SCAN+rVV10": -1.77, "rev-vdW-DF2": -1.52, "RPBE-D3": -1.37, "HSE06-D3": -1.96, "ωB97M-V": -1.78}, {"member": "fluorinated rutile TiO₂(110), with 5.2 terminal F and 5.2 bridging F per nm²", "note": "0.9 per nm²; Al bonded to the surface's F at 1.82 Å; counted from a metastable form of the clean slab; counted from the monomer, though its vapour can be largely dimers; its class is unchecked against measurements; its own record has a doubt", "r²SCAN+rVV10": -1.13, "rev-vdW-DF2": -0.9, "RPBE-D3": -0.91, "HSE06-D3": -1.24}], "agreement": {"margin": 0.05, "all methods": {"on_each_member's_sign": {"agree": 3, "disagree": 0}, "on_each_pair's_order": {"agree": 3, "disagree": 0}}, "rev-vdW-DF2 against r²SCAN+rVV10": {"on_each_member's_sign": {"agree": 3, "disagree": 0}, "on_each_pair's_order": {"agree": 3, "disagree": 0}, "mean_difference": 0.283, "mean_absolute_difference_as_percent_of_the_mean_size": 15.4, "mean_absolute_difference_in_changes_between_members_as_percent_of_their_mean_size": 9.5}, "RPBE-D3 against r²SCAN+rVV10": {"on_each_member's_sign": {"agree": 3, "disagree": 0}, "on_each_pair's_order": {"agree": 3, "disagree": 0}, "mean_difference": 0.41, "mean_absolute_difference_as_percent_of_the_mean_size": 22.3, "mean_absolute_difference_in_changes_between_members_as_percent_of_their_mean_size": 26.4}, "HSE06-D3 against r²SCAN+rVV10": {"on_each_member's_sign": {"agree": 3, "disagree": 0}, "on_each_pair's_order": {"agree": 3, "disagree": 0}, "mean_difference": -0.173, "mean_absolute_difference_as_percent_of_the_mean_size": 9.4, "mean_absolute_difference_in_changes_between_members_as_percent_of_their_mean_size": 7.4}, "ωB97M-V against r²SCAN+rVV10": {"on_each_member's_sign": {"agree": 2, "disagree": 0}, "on_each_pair's_order": {"agree": 1, "disagree": 0}, "mean_difference": -0.01, "mean_absolute_difference_as_percent_of_the_mean_size": 0.5, "mean_absolute_difference_in_changes_between_members_as_percent_of_their_mean_size": 0.0}}}]}